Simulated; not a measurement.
{"property": "wetting of a surface by a metal: the energies of its first pseudomorphic layers", "metal": "Re", "substrate": "Mg(0001)", "series": ["Whole layers on Mg(0001), by the metal", "Whole layers of Re, by the substrate"], "slab": "The slab was cut from the bulk crystal, and its lowest 2 atoms are held. Its cell has 8 atoms.", "method": "Plane-wave PAW DFT, with a dipole correction, a 15×15 k-mesh and 0.15 eV of Gaussian smearing, from which the energies are extrapolated to none. r²SCAN+rVV10 (cutoff 450 eV) chose the structures. PBEsol (420 eV), rev-vdW-DF2 (420 eV) and RPBE (420 eV) relaxed those again wherever they give a value, with no wider search. Each of these has its own lattice constant, with r²SCAN+rVV10's c/a. In the DFT code each final energy had a search for lower electronic states with collinear spins, which doesn't try every magnetic order. There is no spin–orbit, zero-point or thermal term, and no vibrations were calculated. The free atom is in each method's lowest state, which needn't be the real atom's.", "search": "Each layer has one atom in the face's smallest cell. It was relaxed from each deep hollow of the best stack so far. Each method then relaxed the best again from a shifted start with no symmetry, while the other places may be saddles. The buried layer began as the first, with its atom and the substrate's top one swapped. The face's smallest cell allows nothing with a longer period, such as a slightly denser or looser layer, a dislocation, a ripple, or an alloy or antiferromagnetic order within a layer, any of which could lie lower. The clean face is unreconstructed too, which favours wetting where the real one reconstructs.", "definitions": "A layer's energy is the best stack's with it less the best without it, for each atom, over the unstrained bulk metal. If the first is negative, a whole layer is lower than large islands on this bare surface, so the metal wets it in equilibrium. If it's positive, this pseudomorphic layer alone doesn't wet.", "known_errors": "This method missed our own mark against measurements. In r²SCAN+rVV10 the first layer's sign gave the observed growth in 29 of 35 pairs, and wrongly said 'wets' in 1 and 'does not wet' in 5, while guessing that metals alone are wetted gets 29. Most of the latter misses are cobalt's. Real growth needn't be in equilibrium, and no nitride or carbide was among those pairs. On twelve of their own faces, metals' layers, which should be zero, were within 0.04 eV of it (about 1% of their cohesive energies). The smallest cell can hold a layer that isn't stable. Growing a stack layer by layer can miss a lower one. ", "layers'_energies_over_the_bulk_metal_eV": {"layer 1": {"r²SCAN+rVV10": 3.35, "PBEsol": 3.33, "rev-vdW-DF2": 3.16, "RPBE": 3.06}, "layer 2": {"r²SCAN+rVV10": -0.37, "PBEsol": -0.38, "rev-vdW-DF2": -0.35, "RPBE": -0.43}, "layer 3": {"r²SCAN+rVV10": 1.01, "PBEsol": 1.01, "rev-vdW-DF2": 0.93, "RPBE": 0.98}}, "agreement_on_the_sign": {"layer 1": "all 4 methods agree", "layer 2": "all 4 methods agree", "layer 3": "all 4 methods agree"}, "first_layer's_change_of_the_surface_energy_J_per_m2": {"r²SCAN+rVV10": 6.14, "PBEsol": 6.1, "rev-vdW-DF2": 5.74, "RPBE": 5.43}, "first_layer's_binding_against_free_atoms_eV": {"r²SCAN+rVV10": 4.61, "PBEsol": 5.46, "rev-vdW-DF2": 4.93, "RPBE": 3.98}, "first_layer_buried_under_the_substrate's_top_layer_over_lying_on_it_eV": {"r²SCAN+rVV10": -1.37, "PBEsol": -1.29, "rev-vdW-DF2": -1.24, "RPBE": -1.13}, "free_atom's_unpaired_electrons": {"r²SCAN+rVV10": 5.0, "PBEsol": 5.0, "rev-vdW-DF2": 5.0, "RPBE": 5.0}, "bulk_metal_cohesive_energy_eV": {"r²SCAN+rVV10": 7.96, "PBEsol": 8.79, "rev-vdW-DF2": 8.08, "RPBE": 7.04}, "in_r²SCAN+rVV10": {"surface_cell_ang": [[3.177, 0.0], [1.588, 2.751]], "bulk_metal": "hcp, with a = 2.752 Å and c = 4.453 Å", "principal_strains_of_the_layers_percent": {"against its own hcp (0001)": [15.5, 15.5]}, "clean_slab": {"work_function_eV": 3.81}, "with 1 layer": {"neighbours_beneath_from_the_first_layer_up": ["3 Mg at 2.76 Å, and straight above Mg at a depth of 4.70 Å"], "top_layer's_other_places_over_this_one_eV": {"3 Mg at 2.77 Å": 0.05}, "Hirshfeld_moments_from_the_first_layer_up_muB": [1.95], "top_layer's_d_band_centre_within_-10_to_8_eV_of_the_Fermi_level_eV": -0.28, "work_function_eV": 4.68, "atoms_ang": ["Mg 0.000 0.000 2.000", "Mg 3.177 1.834 4.570", "Mg 0.000 0.000 7.130", "Mg 3.177 1.834 9.685", "Mg 0.000 0.000 12.240", "Mg 3.177 1.834 14.792", "Mg 0.000 0.000 17.359", "Mg 3.177 1.834 19.998", "Re 4.765 2.751 22.059"]}, "with 2 layers": {"neighbours_beneath_from_the_first_layer_up": ["3 Mg at 2.94 Å, and straight above Mg at a depth of 4.87 Å", "3 Re at 2.45 Å"], "top_layer's_other_places_over_this_one_eV": {"3 Re at 2.45 Å, and straight above Mg at a depth of 3.92 Å": 0.02}, "Hirshfeld_moments_from_the_first_layer_up_muB": [0.0, 0.0], "top_layer's_d_band_centre_within_-10_to_8_eV_of_the_Fermi_level_eV": -1.23, "work_function_eV": 4.84, "atoms_ang": ["Mg 0.000 0.000 2.000", "Mg 3.177 1.834 4.570", "Mg 0.000 0.001 7.128", "Mg 3.177 1.836 9.681", "Mg 0.000 0.003 12.235", "Mg 3.177 1.837 14.784", "Mg 0.000 0.001 17.342", "Mg 3.177 1.830 19.920", "Re 4.765 2.744 22.216", "Re 6.354 3.661 23.840"]}, "with 3 layers": {"neighbours_beneath_from_the_first_layer_up": ["2 Mg at 2.85 Å and 1 Mg at 2.86 Å, and straight above Mg at a depth of 4.77 Å", "1 Re at 2.51 Å and 2 Re at 2.69 Å", "2 Re at 2.48 Å and 1 Re at 2.66 Å, and straight above Mg at a depth of 5.82 Å"], "top_layer's_other_places_over_this_one_eV": {"3 Re at 2.52 Å, and straight above Re at a depth of 3.60 Å": 0.0}, "Hirshfeld_moments_from_the_first_layer_up_muB": [0.0, 0.0, 0.0], "top_layer's_d_band_centre_within_-10_to_8_eV_of_the_Fermi_level_eV": -0.83, "work_function_eV": 4.47, "atoms_ang": ["Mg 0.000 0.000 2.000", "Mg 3.177 1.834 4.570", "Mg 0.000 0.001 7.135", "Mg 3.177 1.836 9.694", "Mg 0.000 0.002 12.256", "Mg 3.177 1.834 14.812", "Mg 0.000 0.001 17.370", "Mg 3.177 1.833 19.958", "Re 4.765 2.745 22.142", "Re 6.354 3.832 24.025", "Re 7.942 4.579 25.778"]}, "with the buried layer": {"top_atoms_ang": ["Mg 3.177 1.834 14.800", "Mg 0.000 0.000 17.398", "Re 3.177 1.834 19.520", "Mg 6.354 3.668 21.569"]}}, "run_times": ["r²SCAN+rVV10 relaxation of a bulk metal in the DFT code, 2 runs (2 atoms): 15 s each on 8 vCPUs (AMD EPYC).", "r²SCAN+rVV10 relaxation of a clean slab (8 atoms): 35 s on 16 vCPUs (AMD EPYC).", "r²SCAN+rVV10 relaxation of whole layers, with the search for lower states, in the DFT code, 9 runs (9 to 11 atoms): 145 to 755 s each on 8 vCPUs (AMD EPYC, Intel Xeon).", "r²SCAN+rVV10 relaxation of whole layers from a shifted start, with no symmetry, in the DFT code, 4 runs (9 to 11 atoms): 88 to 349 s each on 8 vCPUs (AMD EPYC).", "PBEsol relaxation of a bulk metal in the DFT code, 2 runs (2 atoms): 7 to 9 s each on 8 vCPUs (AMD EPYC).", "PBEsol relaxation of a clean slab (8 atoms): 5 s on 16 vCPUs (AMD EPYC).", "PBEsol relaxation of whole layers, with the search for lower states, in the DFT code, 4 runs (9 to 11 atoms): 45 to 170 s each on 8 vCPUs (AMD EPYC).", "PBEsol relaxation of whole layers from a shifted start, with no symmetry, in the DFT code, 4 runs (9 to 11 atoms): 37 to 132 s each on 8 vCPUs (AMD EPYC).", "rev-vdW-DF2 relaxation of a bulk metal in the DFT code, 2 runs (2 atoms): 11 to 13 s each on 8 vCPUs (AMD EPYC).", "rev-vdW-DF2 relaxation of a clean slab (8 atoms): 8 s on 16 vCPUs (AMD EPYC).", "rev-vdW-DF2 relaxation of whole layers, with the search for lower states, in the DFT code, 4 runs (9 to 11 atoms): 99 to 139 s each on 8 vCPUs (AMD EPYC).", "rev-vdW-DF2 relaxation of whole layers from a shifted start, with no symmetry, in the DFT code, 4 runs (9 to 11 atoms): 44 to 111 s each on 8 vCPUs (AMD EPYC).", "RPBE relaxation of a bulk metal in the DFT code, 2 runs (2 atoms): 7 to 8 s each on 8 vCPUs (AMD EPYC).", "RPBE relaxation of a clean slab (8 atoms): 5 s on 16 vCPUs (AMD EPYC).", "RPBE relaxation of whole layers, with the search for lower states, in the DFT code, 4 runs (9 to 11 atoms): 114 to 196 s each on 8 vCPUs (AMD EPYC).", "RPBE relaxation of whole layers from a shifted start, with no symmetry, in the DFT code, 4 runs (9 to 11 atoms): 40 to 103 s each on 8 vCPUs (AMD EPYC).", "r²SCAN+rVV10 single point of a clean slab, with the search for lower states, in the DFT code (8 atoms): 29 s on 16 vCPUs (AMD EPYC).", "r²SCAN+rVV10 states of a free atom in the DFT code (1 atoms): 34 s on 8 vCPUs (AMD EPYC).", "PBEsol single point of a clean slab, with the search for lower states, in the DFT code (8 atoms): 26 s on 16 vCPUs (AMD EPYC).", "PBEsol states of a free atom in the DFT code (1 atoms): 11 s on 8 vCPUs (AMD EPYC).", "rev-vdW-DF2 single point of a clean slab, with the search for lower states, in the DFT code (8 atoms): 26 s on 16 vCPUs (AMD EPYC).", "rev-vdW-DF2 states of a free atom in the DFT code (1 atoms): 17 s on 8 vCPUs (AMD EPYC).", "RPBE single point of a clean slab, with the search for lower states, in the DFT code (8 atoms): 23 s on 16 vCPUs (AMD EPYC).", "RPBE states of a free atom in the DFT code (1 atoms): 10 s on 8 vCPUs (AMD EPYC)."]}